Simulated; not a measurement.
{"property": "local vibrational modes of a defect", "host": "bixbyite Y₂O₃", "formula": "Y2O3", "defect": "Al on a site of Y paired with a vacancy of O", "symbol": "Al_Y–v_O", "charge": "+2", "space_group_of_the_host": "Ia-3", "series": ["Local modes of Al on a site of Y paired with another defect, in bixbyite Y₂O₃", "Local modes of Al_Y–v_O in bixbyite Y₂O₃, by charge", "Local modes of Al_Y–v_O(+2) across hosts"], "method": "Every value is calculated by DFT, and not measured, in the plane-wave PAW program VASP 6.6.1, and is in the meta-GGA r²SCAN unless it's under another method's name. The cell has 80 sites, on the lattice of r²SCAN in our DFT code, with one mean-value k-point, a cutoff of 500 eV and the PAW files Al, O_GW_new and Y_sv. Its charge has a uniform background, and its forces no correction for that. Each run began with a rough one in PBEsol, from neutral atoms, whose mismatch in charge can set off a BRMIX warning there. The form and spin that it starts from were the lowest at this charge in HSE06, in a search of many sites, shapes and spins in our DFT code, on an earlier build, in which this charge is stable for some Fermi levels. That leaves out states whose carrier spreads into the host's bands. Such a search misses a lower form in about 4% of cases. r²SCAN relaxed that start, and moved the light atom (Al#1) by ±0.02 Å along three axes. The other force constants began as the perfect supercell's in r²SCAN, with guessed springs for new bonds. Those that a local mode needs were then calculated, by further moves along it, until at least 95% of it lay along calculated moves. That analysis is by our own code. To compare methods, the screened hybrid HSE06 and the GGAs PBEsol and RPBE were each set to relax the defect in that cell, and to move it there along the highest of those modes, up to three (only the highest of a degenerate set), allowing for a small change in their shape. All keep that one lattice. Each method's own would change its values. There is no dispersion term, spin–orbit coupling, temperature or zero-point expansion of the lattice.", "lab_check": "For modes of heavier atoms, r²SCAN passed a check against 45 measured lines in semiconductors, with none in an oxide. It found no mode for one. Its harmonic values of the rest were 2.0% off on average and 9% at worst, and its changes between defects in one host were 8% off, with the right sign in 269 of the 270 that were over 3%. HSE06 was about 2% off, and PBEsol and RPBE 3 to 4% too low. Over both H and heavier atoms, 45 isotope shifts were 4.6% off. Most of the measured lines were read in abstracts, reviews and tables, and no mode in a gap of the host's bands was among them.", "known_error": "In 95 defects in oxides, nitrides and other crystals with wide gaps, a cell of about twice this size changed local modes by 0.5% on average and 2.6% at most, but for one that relaxed otherwise. A 2×2×2 k-mesh changed those of about 120 defects by 0.2% on average and 3% at most. Harder PAW files at 950 eV changed 115 defects' modes by 0.5% on average and 7% at most. Moving every atom changed three defects' by at most 0.2%. A mode near a band's edge can count as local in one cell and not in another, and one can be missed if it's weakly localised, above all in a gap, or if it lies mostly on a displaced neighbour. Under 1,000 cm⁻¹ HSE06's values, which come from its forces, are now and then rough. ", "definitions": "A local mode here lies outside the perfect crystal's phonon bands (over 1% above their top, or in a gap and 2.5% clear of them), and has at least 30% of its kinetic energy on the light atoms and their neighbours. The defect's other atoms may have modes of their own, which are given apart, and only where they were calculated and lie over 2% above the bands. The point group is that of the atoms within about 3 Å of the defect, to 0.05 Å. Modes that it makes degenerate are given as one, at their mean, since the cell's shape and its k-points can split them, and can lower the point group too. Wavenumbers are harmonic unless they're called anharmonic, and are for each element's commonest isotope. Whether a mode shows in infrared absorption or Raman scattering isn't calculated. A light atom's force constants and own wavenumbers are with every other atom held, along its three principal axes, and aren't lines of a spectrum. Its quartiles are those of the wavenumbers among which its kinetic energy along that axis is shared once all atoms move. Inside the host's bands these are rough, since they rest mostly on the perfect crystal's force constants, and are no sharp lines. A small v is a vacancy.", "notes": ["In the search r²SCAN preferred a somewhat different structure, so in r²SCAN this one may be metastable.", "RPBE has no values, as by our test it relaxed to another structure, or put the unpaired electrons elsewhere."], "structure_in_r²SCAN": {"shape": "One Al lies 0.50 Å from a 6-fold site of Y, with 4 O at 1.82 to 1.86 Å. A 4-fold site of O is empty, 2.63 Å from the Al.", "point_group": "C1", "atoms_Å": {"Al#1": "0.000 0.000 0.000", "O#2": "1.627 0.676 -0.445", "O#3": "-1.001 1.366 -0.693", "O#4": "-0.543 -1.239 -1.231", "O#5": "-0.513 -1.090 1.415", "O#6": "-0.700 1.614 2.213"}, "largest_force_left_eV/Å": 0.006}, "electrons_in_r²SCAN": {"net_spin_μB": 0, "least_gap_within_one_spin_at_the_k_point_eV": 3.97, "energies_of_other_net_spins_above_it_unrelaxed_eV": {"2 μB": 4.05}}, "top_of_the_host's_phonon_bands_in_r²SCAN": "619 cm⁻¹, from the force constants of a perfect cell of 160 sites. Those lack the long-range field of the longest longitudinal optical waves, which may lie higher, or in a gap. Without that field a gap among the optical bands can also close, and a mode in it then isn't listed.", "local_modes": [{"r²SCAN_wavenumber_cm⁻¹": 665, "degeneracy": 1, "lies": "7% above the host's phonon bands", "shares_of_its_kinetic_energy": {"Al#1": 0.34, "O#2": 0.25, "O#5": 0.07, "O#4": 0.05, "O#3": 0.03, "O#6": 0.03}, "moves_for_a_longest_of_1": {"Al#1": "-0.56 -0.66 0.26", "O#2": "0.91 0.34 -0.25", "O#3": "-0.12 0.31 -0.13", "O#4": "0.11 0.38 0.25", "O#5": "0.12 0.29 -0.45", "O#6": "0.19 0.28 -0.05"}, "changes_of_bonds_with_those_moves": {"Al#1–O#2": 1.81, "Al#1–O#3": 0.64, "Al#1–O#4": -0.89, "Al#1–O#5": -1.28}, "direction_of_Al#1's_move": "18° from a ⟨110⟩ direction", "isotopes_in_r²SCAN": [{"change": "¹⁸O in place of ¹⁶O at O#2", "wavenumber_cm⁻¹": 660, "shift_cm⁻¹": -5.7}], "by_method_cm⁻¹": {"r²SCAN": 665, "HSE06": 669, "PBEsol": 635}, "methods'_range_as_%_of_their_mean": 5.2}, {"r²SCAN_wavenumber_cm⁻¹": 654, "degeneracy": 1, "lies": "6% above the host's phonon bands, but so near them that the longest longitudinal optical waves, which the cell lacks, may reach it", "motion": "It's mostly a motion of other atoms, with under a tenth of its kinetic energy on Al#1.", "shares_of_its_kinetic_energy": {"O#4": 0.49, "O#3": 0.19, "Al#1": 0.07, "O#2": 0.07, "O#5": 0.04, "O#6": 0.02}, "moves_for_a_longest_of_1": {"Al#1": "0.10 0.03 0.26", "O#2": "0.34 0.09 -0.11", "O#3": "-0.33 0.52 -0.10", "O#4": "-0.02 -0.79 -0.61", "O#5": "-0.02 -0.16 0.25", "O#6": "0.05 0.20 0.06"}, "changes_of_bonds_with_those_moves": {"Al#1–O#2": 0.33, "Al#1–O#3": 0.74, "Al#1–O#4": 1.18, "Al#1–O#5": 0.14}, "isotopes_in_r²SCAN": [{"change": "¹⁸O in place of ¹⁶O at O#4", "wavenumber_cm⁻¹": 639, "shift_cm⁻¹": -14.9}], "by_method_cm⁻¹": {"r²SCAN": 654, "HSE06": 658, "PBEsol": 624}, "methods'_range_as_%_of_their_mean": 5.4}, {"r²SCAN_wavenumber_cm⁻¹": 636, "degeneracy": 1, "lies": "3% above the host's phonon bands, but so near them that the longest longitudinal optical waves, which the cell lacks, may reach it", "shares_of_its_kinetic_energy": {"Al#1": 0.18, "O#3": 0.1, "O#5": 0.08, "O#6": 0.07, "O#2": 0.04, "O#4": 0.04}, "moves_for_a_longest_of_1": {"Al#1": "0.74 -0.56 0.38", "O#2": "-0.60 -0.04 0.03", "O#3": "-0.72 0.61 -0.20", "O#4": "-0.37 0.41 0.15", "O#5": "-0.25 0.50 -0.65", "O#6": "-0.64 -0.34 -0.32"}, "changes_of_bonds_with_those_moves": {"Al#1–O#2": -0.91, "Al#1–O#3": 1.89, "Al#1–O#4": -0.18, "Al#1–O#5": -1.14}, "by_method_cm⁻¹": {"r²SCAN": 636, "HSE06": 639, "PBEsol": 611}, "methods'_range_as_%_of_their_mean": 4.4}], "light_atoms_in_r²SCAN": [{"atom": "Al#1", "neighbours_Å": {"O#2": 1.817, "O#3": 1.829, "O#4": 1.829, "O#5": 1.858}, "principal_axes": [{"axis": "-0.54 -0.76 0.36", "force_constant_eV/Å²": 24.9, "own_wavenumber_cm⁻¹": 501, "quartiles_cm⁻¹": [310, 470, 670]}, {"axis": "-0.78 0.29 -0.56", "force_constant_eV/Å²": 22.1, "own_wavenumber_cm⁻¹": 472, "quartiles_cm⁻¹": [280, 460, 620]}, {"axis": "-0.32 0.59 0.75", "force_constant_eV/Å²": 14.5, "own_wavenumber_cm⁻¹": 382, "quartiles_cm⁻¹": [160, 320, 490]}]}], "bonds_by_method_Å": {"mean from Al#1 to O#2, O#3, O#4 and O#5": {"r²SCAN": 1.834, "HSE06": 1.831, "PBEsol": 1.848}}, "host_crystal": {"primitive_cell_Å": ["5.3045 5.3045 5.3045", "5.3045 -5.3045 -5.3045", "-5.3045 5.3045 -5.3045"], "supercell_matrices": {"80 sites": [[1, 0, 1], [0, 1, 1], [-1, -1, 0]]}}, "run_times": ["r²SCAN relaxation, force constants and local modes, in VASP, in the small cell (79 atoms): 4,520 s on 16 vCPUs (AMD EPYC).", "HSE06 relaxation and displacements, in VASP, in the small cell (79 atoms): 4,417 s on 32 vCPUs (Intel Xeon).", "PBEsol relaxation and displacements, in VASP, in the small cell (79 atoms): 956 s on 16 vCPUs (AMD EPYC).", "RPBE relaxation and displacements, in VASP, in the small cell (79 atoms): 1,353 s on 16 vCPUs (AMD EPYC).", "r²SCAN single point at another spin, in VASP, in the small cell (79 atoms): 267 s on 16 vCPUs (AMD EPYC)."]}